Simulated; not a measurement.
{"series": "Cu clusters on bare Ge(100), with buckled dimers (p(2×2))", "what_changes": "the number of atoms", "about": "These values are gathered from the members' own records, and the series may have further members that aren't given here. A pair of members is compared in the methods that have both. The methods disagree on it if two put it in opposite orders, each by more than any stated margin, and it's otherwise too close to tell if one is within that margin. Signs are counted likewise. A percentage is null where the mean size is within the margin. Agreement between methods doesn't show that they're right.", "quantities": [{"quantity": "heaped less flat, for the whole cluster (positive if flat is lower), in eV", "methods_and_checks": ["Slab DFT in our DFT code, on the lowest flat and heaped clusters that a search with learned potentials and DFT found. Each semilocal method relaxed those, and any hybrid's or VASP's values are single points. A positive binding is a gain. One that breaks or much stretches a bond of the slab counts as reacted, and is used only where no other was found, or where most clusters react. A cluster is heaped if an atom sits on top of others, or stands over 1.2 Å above one and clearly further from the slab, so an upright one counts. Any other is called flat, and can be tilted, puckered or even three-dimensional. Either may be a saddle. This method missed our own marks against measurements. In r²SCAN+rVV10, dimers' binding on metals had a median error of 47% (0.09 eV; always guessing the measured median gives 34%), too strong in 6 of 14, with the right sign in 10 of 11 changes over 0.1 eV. Lone atoms' binding, nearly all on metals, had a median error of 26% (0.53 eV; always guessing the measured median gives 15%), too strong in 21 of 26, with the right sign in 48 of 62 changes over 0.1 eV. Whether the flat cluster of six is the lower gave the observed wetting in 50 of 59 pairs, and wrongly said 'wets' in 9 and 'does not wet' in 0, while guessing that metals alone are wetted gets 50. No nitride, silica or passivated face was among these. The search can miss a form's lowest cluster, and the slab, its mesh or a sheet's cell can be too small. A search of twice the effort from another seed, on 25 random pairs whose surface mostly stays intact, ended over 0.1 eV lower for 8 of 129 structures and as much higher for 1 (by at most 1.2 eV, or 11% of that one's binding against free atoms). It found 6 forms that the first hadn't, and missed 3. With a denser mesh (and a metal one layer thicker) or a wider sheet, the binding per atom of 12 clusters of four against free atoms moved by at most 0.09 eV (2%). Heaped less flat moved by at most 0.11 eV (10% of its mean size), but for one case whose new search missed the lowest heap, by 2.0 eV."], "members": [{"member": "2 atoms", "note": "The cluster that the energies use lies wholly beneath the slab's top layer, so they say nothing of how the metal binds to this surface or wets it. In rev-vdW-DF2 its lone adatom is another, from a wider search. Its own record lists doubts.", "r²SCAN+rVV10": 0.48, "PBEsol": 0.67, "rev-vdW-DF2": 0.39, "HSE06+D3(BJ)": 0.4}, {"member": "3 atoms", "note": "Its heaped form reaches 2.4 Å deeper than the flat one, into the surface or a hollow of it, and so isn't a mound on top. In rev-vdW-DF2 its lone adatom is another, from a wider search. Its own record lists doubts.", "r²SCAN+rVV10": -0.2, "PBEsol": -0.59, "rev-vdW-DF2": -0.37}, {"member": "4 atoms", "note": "Its heaped form reaches 2.3 Å deeper than the flat one, into the surface or a hollow of it, and so isn't a mound on top. In rev-vdW-DF2 its lone adatom is another, from a wider search. Its own record lists doubts.", "r²SCAN+rVV10": 0.26, "PBEsol": -0.05, "HSE06+D3(BJ)": 0.13}, {"member": "5 atoms", "note": "Its heaped form reaches 2.5 Å deeper than the flat one, into the surface or a hollow of it, and so isn't a mound on top. A reacted structure lies 0.8 eV lower in r²SCAN+rVV10. In rev-vdW-DF2 its lone adatom is another, from a wider search. Its own record lists doubts.", "r²SCAN+rVV10": -0.23, "PBEsol": -0.45, "rev-vdW-DF2": -0.32}, {"member": "6 atoms", "note": "Its heaped form reaches 2.5 Å deeper than the flat one, into the surface or a hollow of it, and so isn't a mound on top. A reacted structure lies 0.5 eV lower in r²SCAN+rVV10. In rev-vdW-DF2 its lone adatom is another, from a wider search. Its own record lists doubts.", "r²SCAN+rVV10": 0.1, "PBEsol": -0.16, "rev-vdW-DF2": -0.26, "HSE06+D3(BJ)": -0.16}], "agreement": {"margin": 0.05, "all methods": {"on_each_member's_sign": {"agree": 3, "disagree": 1, "too_close_to_tell": 1}, "on_each_pair's_order": {"agree": 9, "disagree": 0, "too_close_to_tell": 1}}, "PBEsol against r²SCAN+rVV10": {"on_each_member's_sign": {"agree": 3, "disagree": 1, "too_close_to_tell": 1}, "on_each_pair's_order": {"agree": 9, "disagree": 0, "too_close_to_tell": 1}, "mean_difference": -0.198, "mean_absolute_difference_as_percent_of_the_mean_size": 107.9, "mean_absolute_difference_in_changes_between_members_as_percent_of_their_mean_size": 66.5}, "rev-vdW-DF2 against r²SCAN+rVV10": {"on_each_member's_sign": {"agree": 3, "disagree": 1}, "on_each_pair's_order": {"agree": 5, "disagree": 0, "too_close_to_tell": 1}, "mean_difference": -0.177, "mean_absolute_difference_as_percent_of_the_mean_size": 70.3, "mean_absolute_difference_in_changes_between_members_as_percent_of_their_mean_size": 36.6}, "HSE06+D3(BJ) against r²SCAN+rVV10": {"on_each_member's_sign": {"agree": 2, "disagree": 1}, "on_each_pair's_order": {"agree": 3, "disagree": 0}, "mean_difference": -0.157, "mean_absolute_difference_as_percent_of_the_mean_size": 56.0, "mean_absolute_difference_in_changes_between_members_as_percent_of_their_mean_size": 47.4}}}, {"quantity": "binding of the last atom, against a lone adatom, in eV", "methods_and_checks": ["Slab DFT in our DFT code, on the lowest flat and heaped clusters that a search with learned potentials and DFT found. Each semilocal method relaxed those, and any hybrid's or VASP's values are single points. A positive binding is a gain. One that breaks or much stretches a bond of the slab counts as reacted, and is used only where no other was found, or where most clusters react. A cluster is heaped if an atom sits on top of others, or stands over 1.2 Å above one and clearly further from the slab, so an upright one counts. Any other is called flat, and can be tilted, puckered or even three-dimensional. Either may be a saddle. This method missed our own marks against measurements. In r²SCAN+rVV10, dimers' binding on metals had a median error of 47% (0.09 eV; always guessing the measured median gives 34%), too strong in 6 of 14, with the right sign in 10 of 11 changes over 0.1 eV. Lone atoms' binding, nearly all on metals, had a median error of 26% (0.53 eV; always guessing the measured median gives 15%), too strong in 21 of 26, with the right sign in 48 of 62 changes over 0.1 eV. Whether the flat cluster of six is the lower gave the observed wetting in 50 of 59 pairs, and wrongly said 'wets' in 9 and 'does not wet' in 0, while guessing that metals alone are wetted gets 50. No nitride, silica or passivated face was among these. The search can miss a form's lowest cluster, and the slab, its mesh or a sheet's cell can be too small. A search of twice the effort from another seed, on 25 random pairs whose surface mostly stays intact, ended over 0.1 eV lower for 8 of 129 structures and as much higher for 1 (by at most 1.2 eV, or 11% of that one's binding against free atoms). It found 6 forms that the first hadn't, and missed 3. With a denser mesh (and a metal one layer thicker) or a wider sheet, the binding per atom of 12 clusters of four against free atoms moved by at most 0.09 eV (2%). Heaped less flat moved by at most 0.11 eV (10% of its mean size), but for one case whose new search missed the lowest heap, by 2.0 eV."], "members": [{"member": "2 atoms", "note": "The cluster that the energies use lies wholly beneath the slab's top layer, so they say nothing of how the metal binds to this surface or wets it. In rev-vdW-DF2 its lone adatom is another, from a wider search. Its own record lists doubts.", "r²SCAN+rVV10": -0.03, "PBEsol": -0.11, "rev-vdW-DF2": -0.2, "HSE06+D3(BJ)": 0.3}, {"member": "3 atoms", "note": "In r²SCAN+rVV10 the lone adatom has sunk into the surface, while 1 of the 3 atoms of the cluster that the energies use lies over 1.5 Å higher. So its bindings against lone adatoms include the cost of bringing those up, and don't say how atoms bind when they meet on top of the surface. Its heaped form reaches 2.4 Å deeper than the flat one, into the surface or a hollow of it, and so isn't a mound on top. In rev-vdW-DF2 its lone adatom is another, from a wider search. Its own record lists doubts.", "r²SCAN+rVV10": -0.32, "PBEsol": -0.42, "rev-vdW-DF2": -0.05}], "agreement": {"margin": 0.05, "all methods": {"on_each_member's_sign": {"agree": 0, "disagree": 1, "too_close_to_tell": 1}, "on_each_pair's_order": {"agree": 0, "disagree": 1}}, "PBEsol against r²SCAN+rVV10": {"on_each_member's_sign": {"agree": 1, "disagree": 0, "too_close_to_tell": 1}, "on_each_pair's_order": {"agree": 1, "disagree": 0}, "mean_difference": -0.09, "mean_absolute_difference_as_percent_of_the_mean_size": 51.4, "mean_absolute_difference_in_changes_between_members_as_percent_of_their_mean_size": 6.9}, "rev-vdW-DF2 against r²SCAN+rVV10": {"on_each_member's_sign": {"agree": 0, "disagree": 0, "too_close_to_tell": 2}, "on_each_pair's_order": {"agree": 0, "disagree": 1}, "mean_difference": 0.05, "mean_absolute_difference_as_percent_of_the_mean_size": 125.7, "mean_absolute_difference_in_changes_between_members_as_percent_of_their_mean_size": 151.7}}}, {"quantity": "energy per atom over the bulk metal, in eV", "methods_and_checks": ["Slab DFT in our DFT code, on the lowest flat and heaped clusters that a search with learned potentials and DFT found. Each semilocal method relaxed those, and any hybrid's or VASP's values are single points. A positive binding is a gain. One that breaks or much stretches a bond of the slab counts as reacted, and is used only where no other was found, or where most clusters react. A cluster is heaped if an atom sits on top of others, or stands over 1.2 Å above one and clearly further from the slab, so an upright one counts. Any other is called flat, and can be tilted, puckered or even three-dimensional. Either may be a saddle. This method missed our own marks against measurements. In r²SCAN+rVV10, dimers' binding on metals had a median error of 47% (0.09 eV; always guessing the measured median gives 34%), too strong in 6 of 14, with the right sign in 10 of 11 changes over 0.1 eV. Lone atoms' binding, nearly all on metals, had a median error of 26% (0.53 eV; always guessing the measured median gives 15%), too strong in 21 of 26, with the right sign in 48 of 62 changes over 0.1 eV. Whether the flat cluster of six is the lower gave the observed wetting in 50 of 59 pairs, and wrongly said 'wets' in 9 and 'does not wet' in 0, while guessing that metals alone are wetted gets 50. No nitride, silica or passivated face was among these. The search can miss a form's lowest cluster, and the slab, its mesh or a sheet's cell can be too small. A search of twice the effort from another seed, on 25 random pairs whose surface mostly stays intact, ended over 0.1 eV lower for 8 of 129 structures and as much higher for 1 (by at most 1.2 eV, or 11% of that one's binding against free atoms). It found 6 forms that the first hadn't, and missed 3. With a denser mesh (and a metal one layer thicker) or a wider sheet, the binding per atom of 12 clusters of four against free atoms moved by at most 0.09 eV (2%). Heaped less flat moved by at most 0.11 eV (10% of its mean size), but for one case whose new search missed the lowest heap, by 2.0 eV."], "members": [{"member": "2 atoms", "note": "The cluster that the energies use lies wholly beneath the slab's top layer, so they say nothing of how the metal binds to this surface or wets it. In rev-vdW-DF2 its lone adatom is another, from a wider search. Its own record lists doubts.", "r²SCAN+rVV10": 0.7, "PBEsol": 0.54, "rev-vdW-DF2": 0.62}, {"member": "3 atoms", "note": "Its heaped form reaches 2.4 Å deeper than the flat one, into the surface or a hollow of it, and so isn't a mound on top. In rev-vdW-DF2 its lone adatom is another, from a wider search. Its own record lists doubts.", "r²SCAN+rVV10": 0.8, "PBEsol": 0.66, "rev-vdW-DF2": 0.6}, {"member": "4 atoms", "note": "Its heaped form reaches 2.3 Å deeper than the flat one, into the surface or a hollow of it, and so isn't a mound on top. In rev-vdW-DF2 its lone adatom is another, from a wider search. Its own record lists doubts.", "r²SCAN+rVV10": 0.75, "PBEsol": 0.73, "rev-vdW-DF2": 0.66}, {"member": "5 atoms", "note": "Its heaped form reaches 2.5 Å deeper than the flat one, into the surface or a hollow of it, and so isn't a mound on top. A reacted structure lies 0.8 eV lower in r²SCAN+rVV10. In rev-vdW-DF2 its lone adatom is another, from a wider search. Its own record lists doubts.", "r²SCAN+rVV10": 0.74, "PBEsol": 0.7, "rev-vdW-DF2": 0.61}, {"member": "6 atoms", "note": "Its heaped form reaches 2.5 Å deeper than the flat one, into the surface or a hollow of it, and so isn't a mound on top. A reacted structure lies 0.5 eV lower in r²SCAN+rVV10. In rev-vdW-DF2 its lone adatom is another, from a wider search. Its own record lists doubts.", "r²SCAN+rVV10": 0.71, "PBEsol": 0.65, "rev-vdW-DF2": 0.59}], "agreement": {"margin": 0.04, "all methods": {"on_each_member's_sign": {"agree": 5, "disagree": 0}, "on_each_pair's_order": {"agree": 0, "disagree": 1, "too_close_to_tell": 9}}, "PBEsol against r²SCAN+rVV10": {"on_each_member's_sign": {"agree": 5, "disagree": 0}, "on_each_pair's_order": {"agree": 2, "disagree": 1, "too_close_to_tell": 7}, "mean_difference": -0.084, "mean_absolute_difference_as_percent_of_the_mean_size": 11.4, "mean_absolute_difference_in_changes_between_members_as_percent_of_their_mean_size": 158.3}, "rev-vdW-DF2 against r²SCAN+rVV10": {"on_each_member's_sign": {"agree": 5, "disagree": 0}, "on_each_pair's_order": {"agree": 0, "disagree": 1, "too_close_to_tell": 9}, "mean_difference": -0.124, "mean_absolute_difference_as_percent_of_the_mean_size": 16.8, "mean_absolute_difference_in_changes_between_members_as_percent_of_their_mean_size": 116.7}}}]}